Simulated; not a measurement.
{"formula": "SrSnSi3O9", "space_group": "P-6c2", "property": "phonon spectrum", "method": {"name": "harmonic phonons by finite displacements in r²SCAN", "program": "The DFT code for the forces and phonopy 4.13 for the interpolation, with our own scripts for the force constants and sums", "known_error": "In our tests of r²SCAN on insulators without moments, the highest optical frequency at Γ, without any longitudinal shift, was typically 1.3% from the measured one (91 crystals) and the entropy at 298 K 1.2% (62), with nine in ten within about 6 and 4%, but one soft polar mode was 30% too low."}, "notes": ["The force constants are from frozen waves at 4 distinct wavevectors, on a superlattice that is at least 13 Å across.", "The LO–TO splitting is from Born charges and ε∞ found by perturbation theory with r²SCAN.", "The sums over the modes are given whether or not the crystal survives to each temperature, and leave out anharmonicity and thermal expansion.", "An instability between the calculated wavevectors could be missed, as could a weak one to a uniform strain.", "The Debye temperature is that of a Debye spectrum with the same mean frequency, and can lie far from the usual one, which rests on the sound waves.", "The dispersion's lines are in the reciprocal axes of the conventional cell, and run from Γ up to the wave that doubles the primitive cell. A point with * is interpolated, which is least sure for the lowest branches, and can make a real mode imaginary. At ζ = 0 the longitudinal modes have their shift for that direction.", "The values leave out spin–orbit coupling.", "The remaining notes are on the crystal's structure and ground state.", "The gap in r²SCAN is typically 20 to 30% too narrow, by our tests."], "values": {"has_imaginary_modes": false, "highest_frequency_cm-1": 1120, "optical_frequencies_at_gamma_cm-1": [83, 83, 88, 88, 125, 125, 132, 132, 143, 143, 153, 153, 176, 187, 188, 188, 194, 196, 196, 229, 229, 229, 229, 250, 251, 263, 267, 299, 299, 313, 325, 325, 326, 386, 386, 390, 390, 395, 395, 398, 403, 403, 436, 446, 446, 470, 470, 503, 503, 514, 528, 528, 533, 553, 571, 571, 575, 641, 642, 764, 764, 771, 771, 918, 918, 947, 947, 957, 957, 965, 987, 994, 994, 998, 1022, 1039, 1046, 1046, 1049, 1049, 1120], "frequencies_at_zone_boundary_cm-1": {"M": [53, 64, 69, 73, 86, 94, 107, 110, 115, 125, 141, 141, 151, 151, 170, 179, 191, 192, 194, 197, 198, 208, 219, 228, 232, 233, 240, 247, 247, 253, 267, 269, 298, 301, 326, 359, 377, 394, 395, 396, 401, 403, 405, 418, 424, 441, 475, 479, 486, 487, 498, 508, 513, 514, 534, 534, 544, 558, 562, 575, 644, 645, 756, 762, 774, 791, 918, 931, 940, 948, 950, 963, 985, 993, 996, 996, 1007, 1024, 1027, 1056, 1057, 1066, 1087, 1114], "A": [63, 63, 63, 63, 88, 88, 123, 123, 123, 123, 125, 125, 149, 149, 149, 149, 182, 182, 202, 202, 202, 202, 223, 223, 223, 223, 250, 250, 305, 305, 312, 312, 312, 312, 319, 319, 383, 383, 383, 383, 403, 403, 403, 403, 419, 419, 456, 456, 456, 456, 518, 518, 518, 518, 524, 524, 567, 567, 571, 571, 641, 641, 768, 768, 768, 768, 926, 926, 926, 926, 982, 982, 982, 982, 993, 993, 1029, 1029, 1047, 1047, 1047, 1047, 1113, 1113], "L": [68, 68, 79, 79, 98, 98, 111, 111, 128, 128, 132, 132, 157, 157, 170, 170, 177, 177, 191, 191, 201, 201, 215, 215, 227, 227, 251, 251, 260, 260, 274, 274, 307, 307, 334, 334, 388, 388, 390, 390, 401, 401, 414, 414, 432, 432, 478, 478, 485, 485, 498, 498, 522, 522, 531, 531, 559, 559, 561, 561, 645, 645, 760, 760, 780, 780, 923, 923, 935, 935, 967, 967, 987, 987, 996, 996, 1025, 1025, 1039, 1039, 1057, 1057, 1102, 1102]}, "dispersion_cm-1": {"(ζ, 0, 0)": {"ζ = 0": [0, 0, 0, 83, 83, 88, 88, 125, 132, 132, 142, 143, 143, 153, 159, 176, 187, 188, 188, 194, 196, 196, 229, 229, 229, 237, 250, 251, 263, 267, 299, 299, 313, 325, 326, 330, 386, 390, 390, 394, 395, 397, 398, 403, 403, 436, 446, 466, 470, 496, 503, 503, 514, 528, 528, 533, 553, 571, 571, 575, 641, 642, 764, 769, 771, 799, 918, 933, 947, 947, 957, 965, 972, 987, 994, 994, 998, 1022, 1039, 1046, 1047, 1049, 1119, 1120], "ζ = 1/4*": [49, 52, 70, 82, 82, 90, 92, 123, 127, 133, 135, 142, 142, 153, 162, 171, 173, 184, 185, 192, 209, 216, 220, 224, 231, 239, 246, 250, 255, 262, 282, 284, 302, 309, 324, 354, 381, 390, 391, 393, 397, 405, 410, 415, 418, 426, 459, 467, 476, 500, 508, 508, 510, 522, 529, 530, 549, 564, 567, 576, 641, 642, 765, 765, 769, 795, 919, 937, 941, 947, 949, 964, 977, 991, 995, 997, 1000, 1023, 1033, 1052, 1052, 1059, 1103, 1117], "ζ = 1/2": [53, 64, 69, 73, 86, 94, 107, 110, 115, 125, 141, 141, 151, 151, 170, 179, 191, 192, 194, 197, 198, 208, 219, 228, 232, 233, 240, 247, 247, 253, 267, 269, 298, 301, 326, 359, 377, 394, 395, 396, 401, 403, 405, 418, 424, 441, 475, 479, 486, 487, 498, 508, 513, 514, 534, 534, 544, 558, 562, 575, 644, 645, 756, 762, 774, 791, 918, 931, 940, 948, 950, 963, 985, 993, 996, 996, 1007, 1024, 1027, 1056, 1057, 1066, 1087, 1114]}, "(ζ, ζ, 0)": {"ζ = 0": [0, 0, 0, 83, 83, 88, 88, 125, 132, 132, 142, 143, 143, 153, 159, 176, 187, 188, 188, 194, 196, 196, 229, 229, 229, 237, 250, 251, 263, 267, 299, 299, 313, 325, 326, 330, 386, 390, 390, 394, 395, 397, 398, 403, 403, 436, 446, 466, 470, 496, 503, 503, 514, 528, 528, 533, 553, 571, 571, 575, 641, 642, 764, 769, 771, 799, 918, 933, 947, 947, 957, 965, 972, 987, 994, 994, 998, 1022, 1039, 1046, 1047, 1049, 1119, 1120], "ζ = 1/3*": [51, 62, 72, 90, 91, 95, 104, 108, 115, 120, 137, 145, 147, 161, 161, 164, 192, 193, 206, 207, 209, 210, 218, 219, 220, 221, 237, 245, 256, 265, 269, 272, 285, 303, 310, 376, 377, 386, 392, 392, 405, 406, 409, 416, 439, 451, 460, 477, 482, 495, 498, 501, 506, 520, 532, 532, 554, 557, 562, 569, 640, 652, 756, 765, 771, 787, 914, 923, 945, 949, 952, 963, 987, 995, 995, 999, 1005, 1019, 1030, 1058, 1063, 1077, 1084, 1100], "ζ = 1/2": [53, 64, 69, 73, 86, 94, 107, 110, 115, 125, 141, 141, 151, 151, 170, 179, 191, 192, 194, 197, 198, 208, 219, 228, 232, 233, 240, 247, 247, 253, 267, 269, 298, 301, 326, 359, 377, 394, 395, 396, 401, 403, 405, 418, 424, 441, 475, 479, 486, 487, 498, 508, 513, 514, 534, 534, 544, 558, 562, 575, 644, 645, 756, 762, 774, 791, 918, 931, 940, 948, 950, 963, 985, 993, 996, 996, 1007, 1024, 1027, 1056, 1057, 1066, 1087, 1114]}, "(0, 0, ζ)": {"ζ = 0": [0, 0, 0, 83, 88, 88, 94, 125, 125, 132, 132, 143, 143, 153, 153, 176, 187, 188, 188, 194, 196, 196, 229, 229, 229, 229, 250, 263, 267, 299, 299, 313, 319, 325, 325, 326, 386, 386, 390, 390, 395, 395, 403, 403, 403, 436, 446, 446, 470, 470, 503, 503, 514, 528, 528, 533, 557, 571, 571, 575, 641, 642, 764, 764, 771, 771, 918, 918, 947, 947, 957, 957, 987, 994, 994, 998, 1022, 1039, 1046, 1046, 1049, 1049, 1104, 1120], "ζ = 1/4*": [32, 32, 62, 84, 84, 86, 95, 123, 123, 131, 131, 143, 143, 150, 150, 169, 177, 190, 192, 192, 205, 205, 221, 221, 229, 229, 245, 259, 285, 303, 303, 314, 316, 321, 321, 324, 384, 384, 387, 387, 399, 399, 404, 404, 408, 431, 449, 449, 465, 465, 508, 508, 517, 525, 525, 530, 560, 571, 571, 573, 641, 642, 765, 765, 770, 770, 920, 920, 937, 937, 968, 968, 989, 991, 991, 997, 1024, 1036, 1047, 1047, 1048, 1048, 1107, 1118], "ζ = 1/2": [63, 63, 63, 63, 88, 88, 123, 123, 123, 123, 125, 125, 149, 149, 149, 149, 182, 182, 202, 202, 202, 202, 223, 223, 223, 223, 250, 250, 305, 305, 312, 312, 312, 312, 319, 319, 383, 383, 383, 383, 403, 403, 403, 403, 419, 419, 456, 456, 456, 456, 518, 518, 518, 518, 524, 524, 567, 567, 571, 571, 641, 641, 768, 768, 768, 768, 926, 926, 926, 926, 982, 982, 982, 982, 993, 993, 1029, 1029, 1047, 1047, 1047, 1047, 1113, 1113]}}, "density_of_states": {"bin_width_cm-1": 100, "percent_of_modes": [7, 17, 15, 9, 12, 11, 2, 5, 0, 12, 8, 2]}, "mean_frequency_cm-1": 482, "mean_frequency_by_element_cm-1": {"Sr": 106, "Sn": 217, "Si": 601, "O": 513}, "debye_temperature_of_the_mean_frequency_K": 925, "widest_gap_cm-1": 115, "branch_groups": [{"branches": 60, "range_cm-1": [0, 576], "kinetic_energy_percent": {"O": 64, "Si": 16}}, {"branches": 2, "range_cm-1": [640, 652], "kinetic_energy_percent": {"O": 56, "Si": 43}}, {"branches": 4, "range_cm-1": [756, 799], "kinetic_energy_percent": {"Si": 55, "O": 45}}, {"branches": 16, "range_cm-1": [914, 1077], "kinetic_energy_percent": {"O": 71, "Si": 29}}, {"branches": 2, "range_cm-1": [1084, 1120], "kinetic_energy_percent": {"O": 68, "Si": 32}}], "zero_point_energy_meV_per_atom": 89.6, "vibrational_free_energy_meV_per_atom": {"50 K": 89, "100 K": 88, "200 K": 80, "298 K": 66, "600 K": -8, "1000 K": -158}, "vibrational_entropy_J_per_K_mol_atoms": {"50 K": 1.2, "100 K": 4.2, "200 K": 10.7, "298 K": 16.5, "600 K": 29.9, "1000 K": 41.6}, "isochoric_heat_capacity_J_per_K_mol_atoms": {"50 K": 2.5, "100 K": 6.6, "200 K": 12.5, "298 K": 16.3, "600 K": 21.6, "1000 K": 23.6}, "isochoric_specific_heat_at_298_K_J_per_g_K": 0.526, "mean_on_site_force_constant_N_per_m": {"Sr": 71, "Sn": 465, "Si": 763, "O": 341}, "rms_displacement_along_one_axis_at_298_K_Å": {"Sr": 0.104, "Sn": 0.065, "Si": 0.065, "O": 0.09}, "rms_displacement_along_one_axis_at_0_K_Å": {"Sr": 0.046, "Sn": 0.031, "Si": 0.04, "O": 0.057}, "rms_displacement_by_axis_at_298_K_Å": {"Sr": {"c": 0.119, "perpendicular to c": 0.095}, "Sn": {"c": 0.059, "perpendicular to c": 0.067}, "Si": {"c": 0.067, "perpendicular to c": 0.064}, "O": {"c": 0.098, "perpendicular to c": 0.086}}}, "structure": {"cell": {"a": 6.614, "c": 9.902}, "sites": [["Sr", "2a", 0, 0, 0], ["Sn", "2c", "1/3", "2/3", 0], ["Si", "6k", 0.4379, 0.0497, 0.25], ["O", "6k", 0.4157, 0.2852, 0.25], ["O", "12l", 0.0873, 0.3969, 0.1135]], "relaxed_in": "r²SCAN", "starting_structure": "a guess, made by putting other elements into another crystal's structure, and relaxing or resizing it with learned potentials"}, "ground_state": {"method": "r²SCAN", "program": "dft", "energy_above_hull_meV_per_atom": 0, "magnetic_order": "none"}, "notes_on_the_results": {"notes": ["The optical frequencies at Γ are without the shift of the longitudinal modes, which takes none above the highest.", "The zone's boundary is listed only where a wave doubles the cell. The softest mode there has 75% of its kinetic energy on Sr and 18% on O, and moves the atoms mostly along c. Sr moves furthest."]}, "run_times": {"this_property": ["r²SCAN single point (28 atoms, 48 k-points): 25 s on 4 vCPUs (AMD EPYC).", "r²SCAN single point, 71 runs: from 8 s (28 atoms, 48 k-points) to 27 s (56 atoms, 24 k-points) on 16 vCPUs (AMD EPYC), summing to 23 min.", "r²SCAN DFPT permittivity and Born charges with their ground state (28 atoms, 48 k-points, further k-points of its own for the field's response): 17 s on 16 vCPUs (AMD EPYC).", "phonopy, phonon spectrum and thermal properties from given force constants (28 atoms): 10 s on 4 vCPUs (Intel Xeon).", "phonopy, phonon density of states from given force constants (28 atoms): 4 s on 4 vCPUs (Intel Xeon).", "phonopy, phonon dispersion from given force constants (28 atoms): 3 s on 4 vCPUs (Intel Xeon).", "Together these used 6.2 vCPU-hours."]}}